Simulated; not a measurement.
{"material": "Fm-3m Pt(100) on P4/n SrBr₂(001)", "family": "metals on semiconductors and insulators", "design": {"substrate": "SrBr2", "film": "Pt", "fit": 1}, "method": "One abrupt interface between two stoichiometric slabs in vacuum, at 0 K, with the film strained to the substrate. Indices are on the axes of each space group's standard setting. Each crystal was relaxed beforehand in r²SCAN+rVV10 in VASP. The learned potential PET-MAD ranked its faces and endings, and with D3 chose the arrangement, and but for magnetic metals and some other magnets set the film's thinning and inner displacements and each slab's far face, which DFT holds as they are. r²SCAN+rVV10 in our DFT code (PAW, 480 eV, dipole correction) relaxed up to 6 Å on each side of the interface, and the same atoms of each slab alone, for up to three pairs of endings. The values are those of the pair with the highest work of separation less the cost of its two cuts, which is the potential's less what the bare slabs gain in DFT. Band edges are those of the unstrained bulk crystals in HSE06, plus any spin–orbit shift from r²SCAN in VASP, lined up by the atoms' potentials in each slab's middle, and followed to the interface along any field there.", "check_against_measurements": {"summary": "The barriers were compared with published measurements on 249 pairs, whatever face was measured and with a pair's two barriers related by its measured gap, and were 0.45 eV off for electrons and 0.53 for holes (root mean square), with the largest misses on wide gaps. Their differences between two substrates under one metal beat predicting none, though for electrons only narrowly without the gaps of over 5 eV, but those between two metals on one substrate didn't: they were 0.44 eV off against 0.38, though 70% of those measured at 0.2 eV or more had the right sign. The works were compared with those of 62 pairs, mostly from liquid drops on ceramics or glass and then raised by 28% (the median by which the solid metals' calculated surface energies exceed their liquids' measured surface tensions), and were 0.76 J/m² too high on average, most of all on nitrides, SiC and diamond, and their differences were worse than predicting none (1.04 against 0.54 J/m²). The dipole is unchecked. Where two metals' barriers were calculated to differ by 0.65 eV or more, the measured difference was typically a third of that, so a ranking of metals is the calculation's, and may not hold in real contacts. The 25 electron barriers that were calculated at 0.6 eV or less, with 1.5 eV or more for holes, were 0.5 eV too low on average. About a fifth of the library was added after this comparison: most of its magnets, ordered alloys and semimetals, every crystal of over 24 atoms, and those with Pr, Nd or a noble gas. Eleven electron barriers with those metals, seven of them Cr's, were then 0.77 eV off, or 0.43 without Cr on BN, which was 2.2 eV too low. Three more were stopped unfinished.", "properties": {"electron barrier": {"bar": "missed, with an error in a change of substrate of 0.63 eV, against a bar of 0.40 and 1.31 for predicting no change", "least_change_taken_as_resolved": "0.65 eV"}, "hole barrier": {"bar": "missed, with an error in a change of substrate of 0.80 eV, against a bar of 0.40 and 1.71 for predicting no change", "least_change_taken_as_resolved": "0.8 eV"}}, "failed": {"a barrier's change between two metals on one substrate": "an error of 0.44 eV, against a bar of 0.40 and 0.38 for predicting no change", "work of separation": "an error in a change of 1.04 J/m², against a bar of 0.45 and 0.54 for predicting no change"}}, "known_limit": "Against measurements of liquid metals on crystals with a gap, this method's works of separation did worse than predicting no change. They are those of ideal, clean faces, and can be many times the measured ones, above all on diamond, SiC and nitrides.", "warnings": ["Only those faces of SrBr₂ that have small cells were tried, so it may have one of lower energy.", "Nothing tests how far the two crystals would react in time, or whether this interface could be grown. Other faces, endings or oxygen contents can give very different values."], "caution": "Some of these results are doubtful; see the notes after them.", "substrate": {"formula": "SrBr2", "space_group": "P4/n", "lattice_lengths_A": [11.598, 11.598, 7.085], "face": "(001)", "cells_in_the_ending": 1, "outer_planes_before_relaxing": "Br, Br₄ at 0.9 Å, Sr₄ at 1.8 Å, SrBr₄ at 2.7 Å (the cut goes through a plane of Br₂, and leaves it partly filled, with Br)", "on_the_relaxed_bare_face": "each element's outermost atom lies at a depth of 0.0 Å for Br and 1.8 Å for Sr", "hse06_gap_eV": 5.51, "r2scan_rvv10_gap_without_spin_orbit_coupling_eV": 5.03, "spin_orbit_coupling_included": true, "bare_ionisation_energy_eV": 7.26, "bare_electron_affinity_eV": 1.75}, "film": {"formula": "Pt", "space_group": "Fm-3m", "lattice_lengths_A": [3.935, 3.935, 3.935], "face": "(100)", "cells_in_the_ending": 1, "outer_planes_before_relaxing": "Pt, Pt at 2.0 Å", "note": "The lattice lengths are the unstrained crystal's, and the bare levels the strained film's.", "bare_work_function_eV": 5.8}, "fit": "17 cells of Pt(100) on 1 of SrBr₂(001), with [053] along [100], in 134.5 Å² and 192 atoms; the film is strained by +1.1% and +1.1% in the plane and −1.8% along its normal", "values": {"electron_barrier_eV": 3.07, "hole_barrier_eV": 2.44, "work_of_separation_J_per_m2": 0.94, "shortest_distance_across_A": 2.44, "interface_dipole_eV": 0.98}, "standard_errors": {}, "definitions": {"electron_barrier_eV": "The substrate's conduction edge less the Fermi level.", "hole_barrier_eV": "The Fermi level less the substrate's valence edge.", "work_of_separation_J_per_m2": "The energy to part the interface into two relaxed slabs, with the film still strained.", "shortest_distance_across_A": "The shortest distance between an atom of the substrate and one of the film.", "interface_dipole_eV": "How far joining raises the film's levels against the substrate's, from where a common vacuum level puts them."}, "search": ["the learned potential PET-MAD, with D3's dispersion, relaxed 32 placings, and has a work of separation of 0.89 J/m² for this one", "SrBr₂ ends, before relaxing and in one cell of its face, in Br, Br₄ at 0.9 Å, Sr₄ at 1.8 Å, SrBr₄ at 2.7 Å (the cut goes through a plane of Br₂, and leaves it partly filled, with Br)"], "other_endings": [], "bonding": "shortest distance across 2.44 Å (Pt–Br, the film's atom first); contacts within 1.17 times their covalent radii and 0.7 Å of both atoms' shortest: Pt–Br 4.5 per nm² at 2.44–2.51 Å, Pt–Sr 4.5 per nm² at 3.03–3.84 Å", "structure": {"cell_A": [[11.598, 0.0, 0.0], [0.0, 11.598, 0.0], [0.0, 0.0, 46.08]], "symbols": "Br Br Br Br Br Sr Sr Sr Sr Sr Br Br Br Br Br Br Br Br Br Br Sr Sr Sr Sr Sr Br Br Br Br Br Br Br Br Br Br Sr Sr Sr Sr Sr Br Br Br Br Br Br Br Br Br Br Sr Sr Sr Sr Sr Br Br Br Br Br Br Br Br Br Br Sr Sr Sr Sr Sr Br Br Br Br Br Br Br Br Br Br Sr Sr Sr Sr Sr Br Br Br Br Br Pt Pt Pt Pt Pt Pt Pt Pt Pt Pt Pt Pt Pt Pt Pt Pt Pt Pt Pt Pt Pt Pt Pt Pt Pt Pt Pt Pt Pt Pt Pt Pt Pt Pt Pt Pt Pt Pt Pt Pt Pt Pt Pt Pt Pt Pt Pt Pt Pt Pt Pt Pt Pt Pt Pt Pt Pt Pt Pt Pt Pt Pt Pt Pt Pt Pt Pt Pt Pt Pt Pt Pt Pt Pt Pt Pt Pt Pt Pt Pt Pt Pt Pt Pt Pt Pt Pt Pt Pt Pt Pt Pt Pt Pt Pt Pt Pt Pt Pt Pt Pt Pt", "substrate_atoms": 90, "positions_from_the_learned_potential_A": [[5.8, 5.8, 6.93], [9.19, 6.78, 8.15], [10.69, 3.17, 8.18], [2.41, 4.82, 8.15], [0.92, 8.43, 8.19], [9.74, 9.61, 9.12], [7.63, 4.19, 8.77], [1.85, 1.99, 9.11], [3.97, 7.41, 8.77], [11.6, 5.8, 9.72], [8.17, 1.0, 9.79], [4.79, 2.44, 9.85], [3.43, 10.6, 9.79], [6.81, 9.16, 9.85], [5.8, 5.8, 10.62], [0.0, 11.6, 10.48], [9.15, 4.77, 11.45], [0.99, 3.41, 11.61], [2.44, 6.83, 11.45], [10.6, 8.19, 11.61], [5.8, 0.0, 11.58], [7.64, 7.52, 12.4], [9.84, 1.86, 12.35], [3.95, 4.09, 12.4], [1.76, 9.74, 12.35], [8.25, 10.51, 13.24], [6.89, 2.45, 13.24], [3.35, 1.09, 13.24], [4.71, 9.15, 13.24], [5.8, 5.8, 14.14], [0.0, 0.0, 14.14], [9.15, 6.89, 15.04], [10.51, 3.35, 15.04], [2.45, 4.71, 15.04], [1.09, 8.25, 15.04], [9.72, 9.88, 15.92], [7.52, 3.92, 15.92], [1.88, 1.72, 15.92], [4.08, 7.68, 15.92], [0.0, 5.8, 16.68], [8.21, 1.02, 16.93], [4.78, 2.41, 16.93], [3.39, 10.58, 16.93], [6.82, 9.18, 16.93], [5.8, 5.8, 17.68], [0.0, 0.0, 17.68], [9.18, 4.78, 18.44], [1.02, 3.39, 18.44], [2.41, 6.82, 18.44], [10.58, 8.21, 18.44], [5.8, 0.0, 18.69], [7.68, 7.52, 19.44], [9.88, 1.88, 19.44], [3.92, 4.08, 19.44], [1.72, 9.72, 19.44], [8.25, 10.51, 20.32], [6.89, 2.45, 20.32], [3.35, 1.09, 20.32], [4.71, 9.15, 20.32], [5.8, 5.8, 21.23], [0.0, 0.0, 21.23], [9.15, 6.89, 22.13], [10.51, 3.35, 22.13], [2.45, 4.71, 22.13], [1.09, 8.25, 22.13], [9.74, 9.85, 22.98], [7.47, 3.96, 23.02], [1.87, 1.71, 23.0], [4.12, 7.65, 23.03], [0.0, 5.8, 23.71], [8.21, 1.07, 23.89], [4.73, 2.47, 23.99], [3.38, 10.49, 24.02], [6.91, 9.11, 24.01], [5.79, 5.8, 25.0], [11.58, 11.56, 24.68], [9.21, 4.86, 25.47], [0.98, 3.37, 25.53], [2.39, 6.76, 25.5], [10.61, 8.19, 25.55], [5.85, 11.59, 25.53], [7.81, 7.44, 26.74], [9.77, 2.05, 26.43], [3.76, 4.17, 26.7], [1.74, 9.5, 26.62], [8.41, 10.76, 27.11], [6.71, 2.67, 27.06], [3.43, 0.94, 27.09], [4.95, 8.97, 27.11], [0.2, 0.29, 27.81], [2.38, 2.6, 39.15], [3.41, 0.9, 37.27], [2.38, 2.6, 35.34], [3.4, 0.9, 33.43], [2.38, 2.62, 31.51], [3.46, 0.94, 29.55], [3.06, 5.33, 39.15], [4.09, 3.62, 37.27], [3.06, 5.33, 35.34], [4.09, 3.62, 33.42], [3.07, 5.36, 31.5], [4.09, 3.67, 29.65], [3.75, 8.06, 39.15], [4.77, 6.35, 37.27], [3.75, 8.06, 35.34], [4.76, 6.35, 33.42], [3.76, 8.05, 31.48], [4.78, 6.32, 29.57], [4.43, 10.79, 39.15], [5.45, 9.08, 37.27], [4.43, 10.79, 35.34], [5.44, 9.07, 33.42], [4.41, 10.8, 31.49], [5.51, 9.07, 29.52], [11.25, 3.28, 39.15], [0.68, 1.58, 37.27], [11.25, 3.28, 35.34], [0.66, 1.57, 33.4], [11.26, 3.32, 31.51], [0.71, 1.82, 29.63], [0.34, 6.01, 39.15], [1.36, 4.31, 37.27], [0.33, 6.01, 35.34], [1.36, 4.32, 33.43], [0.34, 6.02, 31.49], [1.4, 4.43, 29.55], [1.02, 8.74, 39.15], [2.04, 7.04, 37.27], [1.02, 8.74, 35.34], [2.04, 7.05, 33.42], [1.0, 8.72, 31.48], [2.05, 7.06, 29.56], [1.7, 11.47, 39.15], [2.72, 9.76, 37.27], [1.7, 11.47, 35.34], [2.72, 9.77, 33.41], [1.69, 11.5, 31.47], [2.71, 9.75, 29.63], [8.52, 3.96, 39.15], [9.55, 2.26, 37.27], [8.52, 3.97, 35.34], [9.53, 2.25, 33.42], [8.5, 3.97, 31.49], [9.56, 2.3, 29.63], [9.2, 6.69, 39.15], [10.23, 4.99, 37.27], [9.2, 6.69, 35.34], [10.22, 4.98, 33.42], [9.21, 6.68, 31.5], [10.23, 4.98, 29.59], [9.89, 9.42, 39.15], [10.91, 7.72, 37.27], [9.89, 9.42, 35.34], [10.91, 7.71, 33.43], [9.88, 9.41, 31.49], [10.9, 7.61, 29.55], [10.57, 0.55, 39.15], [11.59, 10.45, 37.27], [10.57, 0.55, 35.34], [11.59, 10.45, 33.41], [10.55, 0.52, 31.46], [11.59, 10.22, 29.58], [5.79, 4.65, 39.15], [6.82, 2.94, 37.27], [5.79, 4.65, 35.34], [6.82, 2.94, 33.42], [5.83, 4.65, 31.48], [6.88, 3.03, 29.51], [6.48, 7.37, 39.15], [7.5, 5.67, 37.27], [6.47, 7.38, 35.34], [7.5, 5.68, 33.42], [6.46, 7.38, 31.47], [7.52, 5.72, 29.55], [7.16, 10.1, 39.15], [8.18, 8.4, 37.27], [7.16, 10.11, 35.34], [8.17, 8.4, 33.42], [7.12, 10.08, 31.49], [8.22, 8.35, 29.63], [7.84, 1.23, 39.15], [8.86, 11.13, 37.27], [7.84, 1.24, 35.34], [8.85, 11.11, 33.42], [7.85, 1.23, 31.49], [8.85, 11.13, 29.55], [5.11, 1.92, 39.15], [6.13, 0.21, 37.27], [5.11, 1.92, 35.34], [6.13, 0.21, 33.42], [5.12, 1.93, 31.5], [6.13, 0.22, 29.65]], "relaxed_positions_A": [[5.8, 5.8, 6.93], [9.19, 6.78, 8.15], [10.69, 3.17, 8.18], [2.41, 4.82, 8.15], [0.92, 8.43, 8.19], [9.74, 9.61, 9.12], [7.63, 4.19, 8.77], [1.85, 1.99, 9.11], [3.97, 7.41, 8.77], [11.6, 5.8, 9.72], [8.17, 1.0, 9.79], [4.79, 2.44, 9.85], [3.43, 10.6, 9.79], [6.81, 9.16, 9.85], [5.8, 5.8, 10.62], [0.0, 11.6, 10.48], [9.15, 4.77, 11.45], [0.99, 3.41, 11.61], [2.44, 6.83, 11.45], [10.6, 8.19, 11.61], [5.8, 0.0, 11.58], [7.64, 7.52, 12.4], [9.84, 1.86, 12.35], [3.95, 4.09, 12.4], [1.76, 9.74, 12.35], [8.25, 10.51, 13.24], [6.89, 2.45, 13.24], [3.35, 1.09, 13.24], [4.71, 9.15, 13.24], [5.8, 5.8, 14.14], [0.0, 0.0, 14.14], [9.15, 6.89, 15.04], [10.51, 3.35, 15.04], [2.45, 4.71, 15.04], [1.09, 8.25, 15.04], [9.72, 9.88, 15.92], [7.52, 3.92, 15.92], [1.88, 1.72, 15.92], [4.08, 7.68, 15.92], [0.0, 5.8, 16.68], [8.21, 1.02, 16.93], [4.78, 2.41, 16.93], [3.39, 10.58, 16.93], [6.82, 9.18, 16.93], [5.8, 5.8, 17.68], [0.0, 0.0, 17.68], [9.18, 4.78, 18.44], [1.02, 3.39, 18.44], [2.41, 6.82, 18.44], [10.58, 8.21, 18.44], [5.8, 0.0, 18.69], [7.68, 7.52, 19.44], [9.88, 1.88, 19.44], [3.92, 4.08, 19.44], [1.72, 9.72, 19.44], [8.25, 10.51, 20.32], [6.89, 2.45, 20.32], [3.35, 1.09, 20.32], [4.71, 9.15, 20.32], [5.8, 5.8, 21.23], [0.0, 0.0, 21.23], [9.15, 6.89, 22.13], [10.51, 3.35, 22.13], [2.45, 4.71, 22.13], [1.09, 8.25, 22.13], [9.77, 9.84, 22.98], [7.48, 3.98, 23.02], [1.87, 1.71, 23.0], [4.12, 7.64, 23.03], [0.01, 5.8, 23.72], [8.24, 1.09, 23.88], [4.73, 2.48, 23.96], [3.4, 10.49, 23.99], [6.93, 9.11, 23.98], [5.81, 5.81, 25.01], [11.61, 11.55, 24.68], [9.22, 4.86, 25.48], [0.99, 3.36, 25.53], [2.4, 6.75, 25.5], [10.63, 8.19, 25.56], [5.88, 11.59, 25.49], [7.83, 7.46, 26.72], [9.77, 2.05, 26.49], [3.78, 4.14, 26.68], [1.81, 9.5, 26.62], [8.44, 10.77, 27.06], [6.7, 2.69, 27.02], [3.44, 0.92, 27.04], [5.0, 8.99, 27.06], [0.23, 0.27, 27.78], [2.37, 2.6, 39.15], [3.39, 0.9, 37.27], [2.37, 2.6, 35.34], [3.38, 0.9, 33.43], [2.36, 2.61, 31.51], [3.45, 0.94, 29.52], [3.05, 5.33, 39.15], [4.07, 3.63, 37.27], [3.05, 5.33, 35.34], [4.07, 3.62, 33.42], [3.05, 5.36, 31.52], [4.06, 3.67, 29.66], [3.73, 8.06, 39.15], [4.76, 6.36, 37.27], [3.73, 8.06, 35.34], [4.76, 6.35, 33.43], [3.75, 8.05, 31.5], [4.76, 6.31, 29.58], [4.41, 10.79, 39.15], [5.44, 9.09, 37.27], [4.41, 10.79, 35.34], [5.43, 9.08, 33.44], [4.41, 10.79, 31.5], [5.48, 9.06, 29.5], [11.24, 3.28, 39.15], [0.66, 1.58, 37.27], [11.24, 3.29, 35.34], [0.64, 1.57, 33.41], [11.25, 3.32, 31.53], [0.67, 1.83, 29.6], [0.32, 6.01, 39.15], [1.34, 4.31, 37.27], [0.32, 6.01, 35.34], [1.35, 4.31, 33.43], [0.32, 6.02, 31.52], [1.39, 4.43, 29.57], [1.0, 8.74, 39.15], [2.03, 7.04, 37.27], [1.0, 8.74, 35.34], [2.03, 7.05, 33.44], [0.99, 8.72, 31.52], [2.04, 7.07, 29.58], [1.68, 11.47, 39.15], [2.71, 9.77, 37.27], [1.68, 11.47, 35.34], [2.71, 9.78, 33.41], [1.68, 11.51, 31.46], [2.7, 9.74, 29.67], [8.51, 3.97, 39.15], [9.53, 2.26, 37.27], [8.51, 3.97, 35.34], [9.52, 2.25, 33.42], [8.48, 3.97, 31.51], [9.53, 2.3, 29.65], [9.19, 6.7, 39.15], [10.21, 4.99, 37.27], [9.19, 6.7, 35.34], [10.2, 4.98, 33.44], [9.19, 6.67, 31.52], [10.21, 4.97, 29.6], [9.87, 9.42, 39.15], [10.9, 7.72, 37.27], [9.87, 9.43, 35.34], [10.89, 7.72, 33.43], [9.88, 9.42, 31.51], [10.88, 7.61, 29.57], [10.55, 0.55, 39.15], [11.58, 10.45, 37.27], [10.55, 0.56, 35.34], [11.58, 10.46, 33.41], [10.54, 0.52, 31.45], [11.58, 10.21, 29.56], [5.78, 4.65, 39.15], [6.8, 2.94, 37.27], [5.78, 4.65, 35.34], [6.8, 2.94, 33.43], [5.81, 4.64, 31.5], [6.83, 3.02, 29.49], [6.46, 7.38, 39.15], [7.48, 5.67, 37.27], [6.46, 7.38, 35.34], [7.48, 5.68, 33.43], [6.44, 7.38, 31.5], [7.49, 5.72, 29.57], [7.14, 10.11, 39.15], [8.17, 8.4, 37.27], [7.14, 10.11, 35.34], [8.16, 8.41, 33.42], [7.12, 10.08, 31.5], [8.2, 8.36, 29.65], [7.82, 1.24, 39.15], [8.85, 11.13, 37.27], [7.82, 1.24, 35.34], [8.85, 11.13, 33.42], [7.83, 1.24, 31.5], [8.81, 11.14, 29.51], [5.1, 1.92, 39.15], [6.12, 0.22, 37.27], [5.09, 1.92, 35.34], [6.12, 0.21, 33.42], [5.1, 1.93, 31.51], [6.11, 0.21, 29.68]], "largest_force_eV_per_A": 0.014}, "notes_on_the_results": {"warnings": ["SrBr₂'s bare levels, and so the dipole, are those of its partly filled plane, and may be far from a real surface's. So may the line-up, where the crystals hardly bond."]}, "run_times": ["structure search with the learned potential PET-MAD and D3 (192 atoms): 264 s on 16 vCPUs (Intel Xeon).", "r²SCAN+rVV10 potentials and edges of a bulk crystal in our DFT code (30 atoms): 19 s on 16 vCPUs (Intel Xeon).", "HSE06 band edges of a bulk crystal in our DFT code (30 atoms): 23 s on 60 vCPUs (AMD EPYC).", "r²SCAN+rVV10 relaxation of a slab in our DFT code, 3 runs (90 to 192 atoms): 35 to 652 s each on 16 vCPUs (AMD EPYC, Intel Xeon).", "r²SCAN+rVV10 single point of a slab in our DFT code (192 atoms): 494 s on 60 vCPUs (Intel Xeon).", "r²SCAN+rVV10 single point of a slab in our DFT code, 2 runs (90 to 102 atoms): 283 to 291 s each on 16 vCPUs (Intel Xeon)."]}